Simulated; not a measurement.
{"reaction": "Pt(acac)2 + OH → Pt(CH3C(O)CHC(CH2)O)(acac) + H2O", "what": "Abstraction in the gas: OH takes H from C.", "abbreviations": {"acac": "acetylacetonate, C5H7O2"}, "about": "One reaction of two uncharged molecules in the gas. The first is a precursor for atomic layer or chemical vapour deposition, a fragment of one or the product of its earlier exchanges, and the other a co-reactant, etchant, by-product or radical that it may meet. Such reactions run where doses overlap, and are only analogues of those on a surface. The reaction was listed by rule, so the same pair may react faster in another way, and its molecules may never have been made. Each is taken as a monomer, though some, such as BH3 and many of Al's, dimerise. Formulas show which atoms are joined, and no multiple bonds.", "method": {"program": "PySCF 2.15.1, in Gaussian basis sets with density fitting. Elements beyond Kr have scalar-relativistic core potentials, and lighter ones no relativity.", "search": "The learned potential OrbMol-v2 searched each molecule's shapes, conformers and spins. It sought the path from random guesses with the bonds half made, and by drawing the free molecules together, and followed each saddle down on both sides. Isomers of one complex are taken to interconvert freely.", "structures": "The lowest few forms of each molecule and the lowest path's saddles were relaxed in ωB97X-D3(BJ), in def2-TZVP with def2-SVP on C and H. So were that path's intermediates, and the reactants' complex and the deepest one where the potential binds them by over 34 kJ/mol, in one whole spin. That functional also gave the harmonic vibrations (by finite differences), the dipoles, the Mayer bond orders and the Hirshfeld charges, whose free atoms are spherical, spin-restricted Hartree–Fock ones.", "energies": "Single points on those structures in def2-TZVPD, with no counterpoise correction. ωB97M-V is the main method, and each molecule has the spin that is lowest in it. Open shells are unrestricted, and so is a singlet saddle, pair's complex or molecule with a partly filled d shell, where ωB97X-D3(BJ) finds that lower. Those states were tested for stability only in that functional, from which the others start. The d⁰ molecules of Cr, Ru and Os were tested too, unless a doubt says otherwise, but are taken as open shells only where all four functionals prefer that by 8 kJ/mol or more, since exact exchange favours it. Other singlet molecules are restricted and untested. r²SCAN has no exact exchange, and usually puts barriers too low. Spin–orbit coupling is left out, but for the levels of free O, OH and halogen atoms, which are from separate first-order PBE0 runs in our DFT code.", "thermal_terms": "Ideal gases at 1 bar, of rigid rotors with unscaled harmonic vibrations, each in one conformer. The entropy of modes under about 100 cm⁻¹ is damped by Grimme's formula. All the methods share these terms.", "rates": "Transition-state theory from the free reactants over each saddle, with Eckart's tunnelling. That is in series with their meeting, as hard spheres 5 Å across, and with the products' parting, by detailed balance with such a meeting (or for a single product, with its falling apart at kT/h). They're forward rates, in the limit of high pressure, with any complex in a steady state. An error of 10 kJ/mol changes one eightfold at 300 °C. The shared entropies' error can be tenfold too, and isn't in the spread."}, "known_errors": ["Against measurements on small molecules, ωB97M-V missed three of our five marks. Its reaction enthalpies are off by 7 kJ/mol on average (8%) in 27 cases with no transition metal, which passed, and by 20 (24%) in 14 with one, which missed. Its 16 rates of abstraction are off threefold on average, which passed. Its 12 other rates are off twentyfold, and their changes between like cases by 106%, which missed. The worst are its only two of transition metals: Ti(NMe2)4 with NH3 is ten million times too slow, for no known reason, and Fe(CO)4 with H2, which changes spin, 20,000 times too fast. Its 20 activation energies are off by 7 kJ/mol (42%), which missed. In that order CCSD(T), which lacks that Ti case, is off by 6%, 16%, elevenfold, eightfold and 21%. Four more cases have no calculated rate. Nearly all the rates are of silanes and germanes, and none is of Mo, W, Ru, Rh or Ir, nor of an exchange between centres, a silylation, an addition to an oxo or a transfer of O.", "In 47 random cases with a rate, most of them small, a separate search from other random starts gave one over ten times higher in 1 (2%), by 300,000 times, and over ten times lower in 2.", "DFT refines only the potential's lowest saddle for a stage, unless that fails. "], "molecules": {"Pt(acac)2": {"spin": "singlet", "reacting_bonds": ["C–H 1.10 Å, order 0.96"], "charges_e": ["Pt +0.34", "C -0.11"], "dipole_D": 0.0, "symmetry_number": 4}, "OH": {"spin": "doublet", "dipole_D": 1.75, "symmetry_number": 1}, "Pt(CH3C(O)CHC(CH2)O)(acac)": {"spin": "doublet", "charges_e": ["Pt +0.34"], "dipole_D": 0.32, "symmetry_number": 1}, "H2O": {"spin": "singlet", "reacting_bonds": ["O–H 0.96 Å, order 1.00"], "dipole_D": 2.05, "symmetry_number": 2}}, "reaction_enthalpy_at_298_K_kJ_mol": {"ωB97M-V": -94.3, "PW6B95-D3(BJ)": -99.8, "PBE0-D3(BJ)": -99.9, "r²SCAN-D4": -109.7, "range": "15.4 kJ/mol, 15% of their mean size", "signs": "agree"}, "of_which_zero_point_kJ_mol": -1.5, "reaction_entropy_at_298_K_J_mol_K": 13.5, "ωB97M-V_reaction_free_energy_at_1_bar_kJ_mol": {"100 °C": -99.6, "200 °C": -101.3, "300 °C": -103.2, "400 °C": -105.1}, "paths": [{"whole_spin": "doublet", "tries": 224, "path": "The lowest found. A lower one may exist.", "stages": [{"saddle_between": "the reactants' complex and the products' complex, by descents on the potential, whose saddle is like this one", "imaginary_mode_cm-1": "1346i", "enthalpy_over_the_free_reactants_at_298_K_kJ_mol": {"ωB97M-V": -3.9, "PW6B95-D3(BJ)": -14.0, "PBE0-D3(BJ)": -19.8, "r²SCAN-D4": -33.7, "range": "29.8 kJ/mol, 167% of their mean size", "signs": "agree"}, "of_which_zero_point_kJ_mol": -5.7, "entropy_at_298_K_J_mol_K": -127.0, "parting": ["C–H 1.23 Å, order 0.65"], "forming": ["O–H 1.29 Å, order 0.40"], "other_bonds_between_the_two": ["C–O 2.49 Å, order 0.13"], "charge_on_the_first_reactants_atoms_e": 0.1, "spin_on_them": 0.4, "structure_Å": "Pt 0.00 0.00 0.00; C 1.67 3.82 0.83; H 2.42 4.44 0.31; H 0.73 4.38 0.92; H 2.03 3.61 1.85; C 1.41 2.52 0.12; O 0.55 1.78 0.70; C 2.10 2.22 -1.06; H 2.81 2.97 -1.42; C 1.96 1.05 -1.83; C 2.78 0.89 -3.09; H 2.11 0.74 -3.94; H 3.40 -0.02 -3.00; H 3.43 1.75 -3.28; O 1.20 0.07 -1.58; C -1.60 -3.87 -0.77; H -2.31 -4.51 -0.22; H -0.64 -4.39 -0.88; H -1.99 -3.68 -1.78; C -1.36 -2.55 -0.08; O -0.54 -1.79 -0.68; C -2.03 -2.26 1.13; H -2.70 -3.03 1.51; C -1.93 -1.08 1.86; C -2.73 -0.91 3.12; H -3.24 -1.81 3.47; H -3.38 -0.03 3.08; H -1.91 -0.61 3.99; O -1.20 -0.06 1.59; O -0.90 -0.06 4.57; H -0.54 0.39 3.78"}], "lowest_complexes_found": [{"what": "the products' complex", "enthalpy_over_the_free_reactants_at_298_K_kJ_mol": {"ωB97M-V": -120.0, "PW6B95-D3(BJ)": -123.9, "PBE0-D3(BJ)": -125.9, "r²SCAN-D4": -135.1, "range": "15.1 kJ/mol, 12% of their mean size", "signs": "agree"}, "entropy_at_298_K_J_mol_K": -104.1, "parting": ["C–H 4.34 Å, order 0.00"], "forming": ["O–H 0.96 Å, order 0.99"], "charge_on_the_first_reactants_atoms_e": 0.24, "spin_on_them": 1.0}]}], "rates": {"°C": [100, 200, 300, 400], "log10_rate_constant_cm3_per_molecule_and_s": {"ωB97M-V": [-12.7, -12.7, -12.6, -12.5], "PW6B95-D3(BJ)": [-11.1, -11.4, -11.6, -11.6], "PBE0-D3(BJ)": [-10.4, -10.8, -11.0, -11.2], "r²SCAN-D4": [-9.3, -9.5, -9.9, -10.1], "range": [3.4, 3.2, 2.7, 2.4]}, "ωB97M-V_log10_chance_per_collision": [-3.4, -3.4, -3.4, -3.4], "ωB97M-V_limited_at_300_°C_by": "a saddle", "ωB97M-V_tunnelling_factor_at_the_highest_saddle": [0.7, 0.72, 0.74, 0.75]}, "run_times": ["search over shapes, conformers and spins, with the learned potential OrbMol-v2, 2 runs (28 to 29 atoms): 145 to 207 s each on 16 vCPUs (AMD EPYC).", "ωB97X-D3(BJ) relaxations and vibrations, and single points in four functionals, in PySCF, 2 runs (28 to 29 atoms): 3,255 to 6,389 s each on 16 vCPUs (AMD EPYC).", "search over shapes, conformers and spins, with the learned potential OrbMol-v2, 2 runs (2 to 3 atoms): 9 to 13 s each on 4 vCPUs (Intel Xeon).", "ωB97X-D3(BJ) relaxations and vibrations, and single points in four functionals, in PySCF, 2 runs (2 to 3 atoms): 7 to 18 s each on 4 vCPUs (AMD EPYC).", "search for a reaction's path, with the learned potential OrbMol-v2, 2 runs (31 atoms): 931 to 1,237 s each on 16 vCPUs (AMD EPYC).", "ωB97X-D3(BJ) saddle search and vibrations, and single points in four functionals, in PySCF (31 atoms): 12,690 s on 16 vCPUs (Intel Xeon).", "ωB97X-D3(BJ) relaxation of a complex, its vibrations, and single points in four functionals, in PySCF, 2 runs (31 atoms): 9,916 to 12,950 s each on 16 vCPUs (AMD EPYC)."]}